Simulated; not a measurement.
{"series": "On bare bixbyite Y₂O₃(111), a reagent converts the oxide: one Y atom leaves with F ligands, and the rest of the reagent stays", "what_changes": "the reagent", "about": "These values are gathered from the members' own records, and the series may have further members that aren't given here. A pair of members is compared in the methods that have both. The methods disagree on it if two put it in opposite orders, each by more than any stated margin, and it's otherwise too close to tell if one is within that margin. Signs are counted likewise. A percentage is null where the mean size is within the margin. Agreement between methods doesn't show that they're right.", "quantities": [{"quantity": "the energy of the conversion, in eV", "methods_and_checks": ["A model of a step in thermal atomic layer etching. Materials and reagents are varied systematically, so this pair needn't be a known or workable etch. Each value is the energy of its equation's right side less the left, so a large positive one is a very unfavourable step. What isn't in square brackets is a gas. Each gas is the one written molecule, though some would condense or form dimers, as those of Al and Ga do strongly. A conversion counts from the free reagent and the bare surface, so it includes the binding of all that stays. The merely adsorbed reagent may lie far lower, so a negative value doesn't show that the oxide is etched. Plane-wave PAW DFT, with no zero-point terms. Learned potentials proposed the structures, r²SCAN+rVV10 converged them, and any other method is a single point on those. RPBE has no dispersion term, so can put a state that dispersion binds, as it does a large adsorbed molecule, far too high. This sort of step hasn't been checked against measurements on surfaces. With two or more ligands on the atom, one search alone can miss a far lower form. "], "members": [{"member": "BF₃", "note": "[surface] + BF₃ → [converted surface] + YF₃. In the converted surface, 2 of the surface's own O have changed site. That state's energy includes this, on which the methods can differ much.", "r²SCAN+rVV10": 2.57, "HSE06-D3(BJ)": 2.72, "rev-vdW-DF2": 2.29, "RPBE": 1.76, "ωB97M-V": 2.66}, {"member": "MoF₆", "note": "[surface] + MoF₆ → [converted surface, 3 F] + YF₃.", "r²SCAN+rVV10": -5.35, "HSE06-D3(BJ)": -5.47, "rev-vdW-DF2": -5.17, "RPBE": -5.28, "ωB97M-V": -5.75}, {"member": "SiF₄", "note": "[surface] + SiF₄ → [converted surface, 1 F] + YF₃.", "r²SCAN+rVV10": 0.56, "HSE06-D3(BJ)": 0.61, "rev-vdW-DF2": 0.37, "RPBE": 0.05, "ωB97M-V": 0.37}, {"member": "TaF₅", "note": "[surface] + TaF₅ → [converted surface, 2 F] + YF₃.", "r²SCAN+rVV10": -2.92, "HSE06-D3(BJ)": -2.91, "rev-vdW-DF2": -2.8, "RPBE": -2.76, "ωB97M-V": -3.18}, {"member": "TiF₄", "note": "[surface] + TiF₄ → [converted surface, 1 F] + YF₃.", "r²SCAN+rVV10": -0.49, "HSE06-D3(BJ)": -0.43, "rev-vdW-DF2": -0.44, "RPBE": -0.49, "ωB97M-V": -0.6}, {"member": "WF₆", "note": "[surface] + WF₆ → [converted surface, 3 F] + YF₃.", "r²SCAN+rVV10": -4.83, "HSE06-D3(BJ)": -4.9, "rev-vdW-DF2": -4.69, "RPBE": -4.77, "ωB97M-V": -5.17}], "agreement": {"margin": 0.03, "all methods but RPBE": {"on_each_member's_sign": {"agree": 6, "disagree": 0}, "on_each_pair's_order": {"agree": 15, "disagree": 0}}, "all methods": {"on_each_member's_sign": {"agree": 6, "disagree": 0}, "on_each_pair's_order": {"agree": 15, "disagree": 0}}, "HSE06-D3(BJ) against r²SCAN+rVV10": {"on_each_member's_sign": {"agree": 6, "disagree": 0}, "on_each_pair's_order": {"agree": 15, "disagree": 0}, "mean_difference": 0.0133, "mean_absolute_difference_as_percent_of_the_mean_size": 2.8, "mean_absolute_difference_in_changes_between_members_as_percent_of_their_mean_size": 3.1}, "rev-vdW-DF2 against r²SCAN+rVV10": {"on_each_member's_sign": {"agree": 6, "disagree": 0}, "on_each_pair's_order": {"agree": 15, "disagree": 0}, "mean_difference": 0.00333, "mean_absolute_difference_as_percent_of_the_mean_size": 5.7, "mean_absolute_difference_in_changes_between_members_as_percent_of_their_mean_size": 5.8}, "ωB97M-V against r²SCAN+rVV10": {"on_each_member's_sign": {"agree": 6, "disagree": 0}, "on_each_pair's_order": {"agree": 15, "disagree": 0}, "mean_difference": -0.202, "mean_absolute_difference_as_percent_of_the_mean_size": 8.3, "mean_absolute_difference_in_changes_between_members_as_percent_of_their_mean_size": 5.5}, "RPBE against r²SCAN+rVV10": {"on_each_member's_sign": {"agree": 6, "disagree": 0}, "on_each_pair's_order": {"agree": 15, "disagree": 0}, "mean_difference": -0.172, "mean_absolute_difference_as_percent_of_the_mean_size": 9.6, "mean_absolute_difference_in_changes_between_members_as_percent_of_their_mean_size": 11.4}}}]}